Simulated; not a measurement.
{"formula": "Nb2Mo3", "space_group": "I4/mmm", "property": "plasma frequency and Fermi velocity", "method": {"name": "r²SCAN", "program": "The DFT code and BoltzTraP2 26.3.1", "known_error": "In our tests on 28 metals, its plasma frequencies missed the measured ones by 13% in the median and were mostly too high, most of all in the magnets Fe and FeSn, at 1.7 and 2.6 times the measured."}, "notes": ["BoltzTraP2 interpolated the bands from 528 irreducible k-points. The sums over the Fermi surface are at 300 K, without spin–orbit coupling. The plasma frequency is Drude's, unscreened. All electrons are taken to have one mean free path λ, which isn't calculated. Correlations that make electrons heavier are left out."], "caution": "The crystal's structure or ground state is in some doubt; see the notes after the results.", "values": {"plasma_frequency_eV": 7.06, "rms_fermi_velocity_1e5_m_per_s": 7.76, "resistivity_times_mean_free_path_1e-16_ohm_m2": 8.41, "lowest_plasma_frequency_eV": 6.5, "highest_plasma_frequency_eV": 7.32, "resistivity_times_mean_free_path_along_best_axis_1e-16_ohm_m2": 7.86, "resistivity_times_mean_free_path_along_worst_axis_1e-16_ohm_m2": 9.76}, "structure": {"cell": {"a": 3.199, "c": 16.093}, "sites": [["Nb", "4e", 0, 0, 0.4006], ["Mo", "2a", 0, 0, 0], ["Mo", "4e", 0, 0, 0.2033]], "relaxed_in": "r²SCAN", "starting_structure": "a guess, made by putting other elements into another crystal's structure, and relaxing or resizing it with learned potentials"}, "ground_state": {"method": "r²SCAN", "program": "dft", "energy_above_hull_meV_per_atom": 0, "magnetic_order": "none"}, "notes_on_the_results": {"notes": ["The plasma frequency is 7.32 eV in the ab plane and 6.50 along c, with a root mean square of 7.06. On their own k-mesh, these sums have 0.52 states per eV and atom at the Fermi level.", "The resistivity times λ is 7.86 × 10⁻¹⁶ Ω m² in the ab plane and 9.76 along c, with a harmonic mean of 8.41.", "The remaining notes are on the crystal's structure and ground state.", "Learned potentials relaxed some other structures of this formula and put them higher, and DFT didn't calculate them, so one may still be lower."]}, "run_times": {"this_property": ["r²SCAN single point with band energies, 5 runs (5 atoms, 576 k-points): from 8 s (bands at 87 k-points) to 12 s (bands at 320 k-points) on 4 vCPUs (AMD EPYC), summing to 47 s.", "BoltzTraP2, band interpolation and Boltzmann transport, 3 runs (5 atoms, 7 bands): from 9 s (87 irreducible k-points) to 10 s (528 irreducible k-points) on 4 vCPUs (AMD EPYC), summing to 29 s.", "Together these used 5.1 vCPU-minutes."]}}